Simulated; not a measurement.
{"formula": "Mo13Mn3", "space_group": "Amm2", "property": "orbital make-up of the electronic states", "method": {"name": "r²SCAN, with Löwdin's projections of the states", "program": "our DFT code", "known_error": "In our tests on 61 crystals, our DFT code and VASP agreed within 0.05 eV on a centre and 1 point on a share nine times in ten, but another choice of orbitals often changes a share by 10 to 60% of itself, and typically moves a centre by 0.1 eV, or by 0.3 for an early metal's d and 0.7 for a metal's p."}, "notes": ["Our DFT code projects the states on free atoms' orbitals, made orthogonal by Löwdin's method, and our own script averages over energy, so counts and shares are approximate.", "A shell's centre is the mean energy of the middle 80% of its filled states, over all its element's atoms, and its marks are the means around their 10% and 90% points. Its count includes its share of the bonds, so a formally empty shell has one too.", "Energies are from the Fermi level, and states are counted down to −12 eV, or −17 for Mo 4d. A shell may have gaps between its marks, so its centre is a mean and needn't be a level. Weight in a distant band can pull a mark far out, and the centre too.", "Densities of states are of both spins, and are converged to about 5%, except beside narrow peaks and in dips. Those at the Fermi level are averaged over about 0.1 eV, so beside a steep edge they take in its tail.", "The rest of the states lies in shells that aren't named, such as most elements' outer s, or in no orbital, as between the atoms. Most metals' empty p shells aren't projected on, so their neighbours' counts and shares take in part of that weight.", "The remaining notes are on the crystal's structure and ground state.", "r²SCAN can give a metal moments that are too large, or that the real one lacks, and can choose the wrong order."], "values": {"filled_shells": {"Mo 4d": {"electrons_per_atom": 5.2, "centre_eV": -2.73, "lower_mark_eV": -4.6, "upper_mark_eV": -0.8}, "Mn 3d": {"electrons_per_atom": 5.6, "centre_eV": -2.8, "lower_mark_eV": -4.3, "upper_mark_eV": -0.8}}, "states_at_the_fermi_level_per_eV_per_atom": 0.68, "mean_states_per_eV_per_atom_in_ranges_from_the_fermi_level": {"−1.5 to 0 eV": 0.84, "−0.3 to 0 eV": 0.78, "0 to 0.3 eV": 0.6, "0 to 1.5 eV": 0.82}, "shares_at_the_fermi_level_percent": {"Mo 4d": 66, "Mn 3d": 19, "the rest": 15}, "states_at_the_fermi_level_per_eV_per_atom_of_its_element": {"Mo 4d": 0.55, "Mn 3d": 0.69}}, "structure": {"cell": {"a": 6.292, "b": 8.844, "c": 8.8}, "sites": [["Mo", "2a", 0, 0, 0], ["Mo", "2a", 0, 0, 0.4955], ["Mo", "2b", 0.5, 0, 0.4982], ["Mo", "4c", 0.2498, 0, 0.2489], ["Mo", "4d", 0, 0.2501, 0.2477], ["Mo", "4e", 0.5, 0.2468, 0.2476], ["Mo", "8f", 0.2491, 0.2485, 0.4989], ["Mn", "2b", 0.5, 0, -0.0059], ["Mn", "4c", 0.2477, 0, 0.7482]], "relaxed_in": "r²SCAN", "starting_structure": "a guess, made by putting other elements into a known structure and scaling its cell"}, "ground_state": {"method": "r²SCAN", "program": "our DFT code", "energy_above_hull_meV_per_atom": 72, "magnetic_order": "ferrimagnetic"}, "notes_on_the_results": {"notes": ["Within 1.5 eV of the Fermi level the density of states, per eV and atom and averaged over about 0.1 eV, is highest (1.26) at the lower end of that range. Within 1.5 eV of the Fermi level it is lowest (0.56) at +0.25 eV."]}, "run_times": {"this_property": ["Our DFT code, r²SCAN single point with density of states (16 atoms, 6×6×6 k-mesh, 11×11×11 k-mesh for the density of states, spin-polarised): 9.0 min on 16 vCPUs (Intel Xeon)."]}}